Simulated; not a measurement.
{"property": "binding of a point defect to a dislocation", "host": "Mo", "host_structure": "bcc", "dislocation": "1/2⟨111⟩ screw dislocation", "burgers_vector": "1/2⟨111⟩, 2.71 Å long", "line": "⟨111⟩", "defect": "Zr in place of Mo", "series": ["Substitutes for Mo, and its vacancy, at the 1/2⟨111⟩ screw dislocation in Mo, by defect", "Zr in place of Mo at the dislocations of Mo, by dislocation", "Substitutional Zr at the 1/2⟨111⟩ screw dislocation in bcc elements, by host"], "definition": "The defect's energy in the perfect crystal less that at its best place found at the core, each over the same cell without it, so that a positive value means attraction. The defect is defined by the atoms added and removed, and may take any shape.", "cell": "A periodic cell of 693 atoms, 8.1 Å long along the line, has two straight dislocations of opposite sign. Each lies 24 Å from the nearest other, and the cell was strained to cancel its mean normal stresses across the line, which leaves shear stresses of up to 0.2 GPa. One dislocation takes the defect.", "method": "Plane-wave PAW DFT in our DFT code, at 0 K, with no vibrations or spin–orbit coupling. Every run has a cutoff of 330 eV (the middle of its fade, and below the program's default for many elements) and Gaussian smearing of 0.25 eV. PBEsol relaxed the structures, at its own lattice. The values in r²SCAN and RPBE are single points on those, scaled to each one's own volume. Each supercell's energy follows our DFT code's search for lower electronic states, magnetic ones included. The reference is a perfect supercell of 216 atoms with the same length along the line. Forces are under 0.02 eV/Å, with the atoms over 11 Å across the line from the defect held, on a 1×1×2 k-mesh that is shifted by a quarter step. Half-shifted meshes of 2×2×6 and 3×3×8 in the two cells, run from the same moments with no new search, change PBEsol's binding by +0.10 eV, which is added to each method's value. They also decide between places within 0.08 eV.", "search": "At the core the learned potential PET-MAD made 23 relaxations, from unlike sites and from random leaps. DFT relaxed 4 structures: the lowest of those and some sites picked for their strain or bonding. The perfect crystal was searched likewise, with 1 in DFT.", "known_errors": "This kind of calculation narrowly missed its check against measurements. r²SCAN gave 9 of 13 bindings within a factor of 1.5 (median error 18%), while H in Al, N in Fe, O in Ta and Ag in Al were 36 to 70% too weak. Differences between like cases had 13 of 16 signs right, but a median error of 53%, where 50% was allowed. That covers only the hosts Al, Fe, Ni, Cu, Ag, Ta and W. In a test with embedded-atom potentials, this cell bound a vacancy 0% more strongly in W and 6% more strongly in Fe than a cell over twice as wide. In 5 DFT repeats, a line at least half as long again changed the binding by 0.015 eV (3%) on average. In 11 random cases, a search twice as wide and from another seed changed none by over 0.03 eV (3%). On nine bindings in Al, Cu, Mo and W, eight of them in smaller cells, r²SCAN in VASP differed by 0.012 eV (2%) on average, and by at most 0.035 eV (9%). On 27 in Al, Nb and Ta it differed by 0.029 eV (4%) on average, and most for Fe, whose moments differed too: by 0.12 eV (14%) in Ta, and by 0.23 eV in Nb, where our DFT code found no binding. In 58 tests of r²SCAN, PBEsol and RPBE on small cells, these settings gave forces within 0.5% of those at 600 eV with the default cores.", "binding_energy_eV": {"PBEsol": 0.12, "r²SCAN": 0.18, "RPBE": 0.15}, "agreement": "All find attraction. They span 0.06 eV, or 40% of their mean size.", "by_place": {"about": "PBEsol's binding at each unlike place that it relaxed, on the relaxations' mesh, plus the finer meshes' change of the best place's binding. So the other rows can be 0.1 eV off.", "columns": ["x from the core's middle (Å)", "y", "the clean site's volume (% over the crystal's)", "nearest atoms", "binding (eV)"], "rows": [[0.0, -2.9, 1.6, "12 Mo at 2.70–3.24 Å", 0.12], [0.0, 1.5, 3.3, "12 Mo at 2.71–3.19 Å", 0.09], [-12.9, -11.8, 0.1, "14 Mo at 2.75–3.16 Å", 0.08, "between the dislocations"], [0.0, 10.4, -0.2, "14 Mo at 2.71–3.22 Å", 0.04]]}, "structures_in_PBEsol": {"about": "Of the main states. Atoms are given in Å from the guest, with z along the line, and at the core y normal to {110}. The crystal's nearest neighbours are 2.71 Å apart. A Löwdin charge depends on its basis, and suits only a comparison of the two places.", "clean_core": {"atoms_unlike_the_crystal's_by_common_neighbour_analysis_in_2.71_ang_of_line": {"other": 3}}, "at_the_core": {"ang_from_the_core's_middle": 2.9, "clean_site's_Voronoi_volume_percent_over_the_crystal's": 1.6, "nearest_atoms": "12 Mo at 2.70–3.24 Å", "ang_off_its_site": 0.06, "host_atoms_that_moved_over_0.3_bonds": 0, "Lowdin_charge_e": -0.09, "moment_added_to_the_cell_muB": 0.0, "atoms": ["Zr 0.00 0.00 0.00", "Mo 1.38 2.29 -0.41", "Mo -1.38 2.29 0.41", "Mo -1.32 -2.27 0.81", "Mo 1.32 -2.27 -0.81", "Mo -0.02 -0.08 -2.78", "Mo 0.02 -0.08 2.78", "Mo 2.65 -0.03 1.24", "Mo -2.65 -0.03 -1.24", "Mo -2.63 -0.04 1.49", "Mo 2.63 -0.04 -1.49", "Mo -1.31 -2.24 -1.93", "Mo 1.31 -2.24 1.93", "Mo 1.32 2.18 2.29", "Mo -1.32 2.18 -2.29", "Mo -1.32 2.19 3.13", "Mo 1.32 2.19 -3.13"]}, "in_the_perfect_crystal": {"nearest_atoms": "14 Mo at 2.76–3.15 Å", "ang_off_its_site": 0.0, "host_atoms_that_moved_over_0.3_bonds": 0, "Lowdin_charge_e": -0.11, "moment_added_to_the_cell_muB": 0.0, "atoms": ["Zr 0.00 0.00 0.00", "Mo -2.60 0.00 -0.92", "Mo 2.60 0.00 0.92", "Mo 1.30 -2.25 -0.92", "Mo -1.30 2.25 0.92", "Mo -1.30 -2.25 0.92", "Mo 1.30 2.25 -0.92", "Mo 0.00 0.00 -2.76", "Mo 0.00 0.00 2.76", "Mo -2.57 0.00 1.82", "Mo 2.57 0.00 -1.82", "Mo -1.29 -2.23 -1.82", "Mo 1.29 -2.23 1.82", "Mo -1.29 2.23 -1.82", "Mo 1.29 2.23 1.82"]}}, "run_times": ["PBEsol relaxation of the host alone in the dipole's cell, with a search for lower electronic states, in our DFT code (693 atoms): 229 s on one H100.", "a search of a defect's sites and shapes, with the learned potential PET-MAD, 2 runs (216 to 693 atoms): 58 to 116 s each on 16 vCPUs (AMD EPYC).", "PBEsol relaxation of the defect in the dipole's cell, with a search for lower electronic states, in our DFT code (693 atoms): 238 s on one H200.", "PBEsol relaxation of the defect in the dipole's cell, with a search for lower electronic states, in our DFT code, 3 runs (693 atoms): 255 to 265 s each on one H100.", "PBEsol single point of the host alone in the dipole's cell, on a finer mesh, in our DFT code (693 atoms): 78 s on one H200.", "PBEsol single point of the defect in the dipole's cell, on a finer mesh, in our DFT code (693 atoms): 102 s on one H100.", "PBEsol single point of the defect in the dipole's cell, on a finer mesh, in our DFT code (693 atoms): 89 s on one H200.", "r²SCAN single point of the defect in the dipole's cell, with a search for lower electronic states, in our DFT code (693 atoms): 363 s on one H100.", "r²SCAN single point of the host alone in the dipole's cell, with a search for lower electronic states, in our DFT code (693 atoms): 332 s on one H200.", "RPBE single point of the defect in the dipole's cell, with a search for lower electronic states, in our DFT code (693 atoms): 214 s on one H200.", "RPBE single point of the host alone in the dipole's cell, with a search for lower electronic states, in our DFT code (693 atoms): 180 s on one H200.", "PBEsol relaxation of the host alone in the perfect supercell, with a search for lower electronic states, in our DFT code (216 atoms): 694 s on 16 vCPUs (AMD EPYC).", "PBEsol relaxation of the defect in the perfect supercell, with a search for lower electronic states, in our DFT code (216 atoms): 746 s on 16 vCPUs (AMD EPYC).", "PBEsol single point of the host alone in the perfect supercell, on a finer mesh, in our DFT code (216 atoms): 24 s on one H100.", "PBEsol single point of the defect in the perfect supercell, on a finer mesh, in our DFT code (216 atoms): 27 s on one H100.", "r²SCAN single point of the defect in the perfect supercell, with a search for lower electronic states, in our DFT code (216 atoms): 1,247 s on 16 vCPUs (AMD EPYC).", "r²SCAN single point of the host alone in the perfect supercell, with a search for lower electronic states, in our DFT code (216 atoms): 1,395 s on 16 vCPUs (AMD EPYC).", "RPBE single point of the defect in the perfect supercell, with a search for lower electronic states, in our DFT code (216 atoms): 708 s on 16 vCPUs (AMD EPYC).", "RPBE single point of the host alone in the perfect supercell, with a search for lower electronic states, in our DFT code (216 atoms): 748 s on 16 vCPUs (AMD EPYC)."]}